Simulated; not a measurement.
{"material": "Pm-3m TmAu(110) on F-43m ZnSe(110)", "family": "metals on semiconductors and insulators", "design": {"substrate": "ZnSe", "film": "TmAu", "fit": 1}, "method": "One abrupt interface between two stoichiometric slabs in vacuum, at 0 K, with the film strained to the substrate. Indices are on the axes of each space group's standard setting. Each crystal was relaxed beforehand in r²SCAN+rVV10 in VASP. The learned potential PET-MAD ranked its faces and endings, and with D3 chose the arrangement, and but for magnetic metals and some other magnets set the film's thinning and inner displacements and each slab's far face, which DFT holds as they are. r²SCAN+rVV10 in our DFT code (PAW, 480 eV, dipole correction) relaxed up to 6 Å on each side of the interface, and the same atoms of each slab alone, for up to three pairs of endings. The values are those of the pair with the highest work of separation less the cost of its two cuts, which is the potential's less what the bare slabs gain in DFT. Band edges are those of the unstrained bulk crystals in HSE06, plus any spin–orbit shift from r²SCAN in VASP, lined up by the atoms' potentials in each slab's middle, and followed to the interface along any field there.", "check_against_measurements": {"summary": "The barriers were compared with published measurements on 249 pairs, whatever face was measured and with a pair's two barriers related by its measured gap, and were 0.45 eV off for electrons and 0.53 for holes (root mean square), with the largest misses on wide gaps. Their differences between two substrates under one metal beat predicting none, though for electrons only narrowly without the gaps of over 5 eV, but those between two metals on one substrate didn't: they were 0.44 eV off against 0.38, though 70% of those measured at 0.2 eV or more had the right sign. The works were compared with those of 62 pairs, mostly from liquid drops on ceramics or glass and then raised by 28% (the median by which the solid metals' calculated surface energies exceed their liquids' measured surface tensions), and were 0.76 J/m² too high on average, most of all on nitrides, SiC and diamond, and their differences were worse than predicting none (1.04 against 0.54 J/m²). The dipole is unchecked. Where two metals' barriers were calculated to differ by 0.65 eV or more, the measured difference was typically a third of that, so a ranking of metals is the calculation's, and may not hold in real contacts. The 25 electron barriers that were calculated at 0.6 eV or less, with 1.5 eV or more for holes, were 0.5 eV too low on average. About a fifth of the library was added after this comparison: most of its magnets, ordered alloys and semimetals, every crystal of over 24 atoms, and those with Pr, Nd or a noble gas. Eleven electron barriers with those metals, seven of them Cr's, were then 0.77 eV off, or 0.43 without Cr on BN, which was 2.2 eV too low. Three more were stopped unfinished.", "properties": {"electron barrier": {"bar": "missed, with an error in a change of substrate of 0.63 eV, against a bar of 0.40 and 1.31 for predicting no change", "least_change_taken_as_resolved": "0.65 eV"}, "hole barrier": {"bar": "missed, with an error in a change of substrate of 0.80 eV, against a bar of 0.40 and 1.71 for predicting no change", "least_change_taken_as_resolved": "0.8 eV"}}, "failed": {"a barrier's change between two metals on one substrate": "an error of 0.44 eV, against a bar of 0.40 and 0.38 for predicting no change", "work of separation": "an error in a change of 1.04 J/m², against a bar of 0.45 and 0.54 for predicting no change"}}, "known_limit": "Against measurements of liquid metals on crystals with a gap, this method's works of separation did worse than predicting no change. They are those of ideal, clean faces, and can be many times the measured ones, above all on diamond, SiC and nitrides. Where our DFT code holds a lanthanide's 4f shell in the core, it uses pslibrary's PAW files with an added f projector. That projector was set by agreement with VASP, so a repeat in VASP isn't wholly independent. Our DFT code often warns that a k-mesh, which is shifted off Γ, lacks the crystal's symmetry. For 107 bulk crystals with that warning, the HSE06 gaps were within 0.1 eV of VASP's. Its effect on the slabs is untested.", "warnings": ["The 4f electrons of Tm are held in the core, as for a trivalent atom, by pslibrary's PAW files with an added f projector that was set by agreement with VASP.", "Nothing tests how far the two crystals would react in time, or whether this interface could be grown. Other faces, endings or oxygen contents can give very different values."], "caution": "Some of these results are doubtful; see the notes after them.", "substrate": {"formula": "ZnSe", "space_group": "F-43m", "lattice_lengths_A": [5.645, 5.645, 5.645], "face": "(110)", "cells_in_the_ending": 1, "outer_planes_before_relaxing": "ZnSe, ZnSe at 2.0 Å", "on_the_relaxed_bare_face": "each element's outermost atom lies at a depth of 0.0 Å for Se and 0.6 Å for Zn", "hse06_gap_eV": 2.34, "r2scan_rvv10_gap_without_spin_orbit_coupling_eV": 1.87, "spin_orbit_coupling_included": true, "bare_ionisation_energy_eV": 6.18, "bare_electron_affinity_eV": 3.83}, "film": {"formula": "TmAu", "space_group": "Pm-3m", "lattice_lengths_A": [3.51, 3.51, 3.51], "face": "(110)", "cells_in_the_ending": 1, "outer_planes_before_relaxing": "TmAu, TmAu at 2.5 Å", "on_the_relaxed_bare_face": "each element's outermost atom lies at a depth of 0.0 Å for Tm and 0.3 Å for Au", "note": "The lattice lengths are the unstrained crystal's, and the bare levels the strained film's.", "bare_work_function_eV": 3.66}, "fit": "4 cells of TmAu(110) on 3 of ZnSe(110), with [001] along [1-1-2], in 67.6 Å² and 100 atoms; the film is strained by −1.5% and −1.5% in the plane and +1.7% along its normal", "values": {"electron_barrier_eV": 0.64, "hole_barrier_eV": 1.7, "work_of_separation_J_per_m2": 1.39, "shortest_distance_across_A": 2.52, "interface_dipole_eV": -0.81}, "standard_errors": {}, "definitions": {"electron_barrier_eV": "The substrate's conduction edge less the Fermi level.", "hole_barrier_eV": "The Fermi level less the substrate's valence edge.", "work_of_separation_J_per_m2": "The energy to part the interface into two relaxed slabs, with the film still strained.", "shortest_distance_across_A": "The shortest distance between an atom of the substrate and one of the film.", "interface_dipole_eV": "How far joining raises the film's levels against the substrate's, from where a common vacuum level puts them."}, "search": ["the learned potential PET-MAD, with D3's dispersion, relaxed 32 placings, and has a work of separation of 1.44 J/m² for this one", "ZnSe ends, before relaxing and in one cell of its face, in ZnSe, ZnSe at 2.0 Å", "TmAu ends, before relaxing and in one cell of its face, in TmAu, TmAu at 2.5 Å", "the potential has no spin, and was given Y in place of Tm"], "other_endings": [], "bonding": "shortest distance across 2.52 Å (Au–Zn, the film's atom first); contacts within 1.17 times their covalent radii and 0.7 Å of both atoms' shortest: Au–Zn 4.4 per nm² at 2.52–2.59 Å, Tm–Se 8.9 per nm² at 2.77–3.01 Å, Au–Se 1.5 per nm² at 2.93 Å, Tm–Zn 5.9 per nm² at 3.06–3.15 Å", "structure": {"cell_A": [[3.991, 5.645, 0.0], [-7.983, 5.645, 0.0], [0.0, 0.0, 44.8]], "symbols": "Zn Se Zn Se Zn Se Zn Se Zn Se Zn Se Zn Se Zn Se Zn Se Zn Se Zn Se Zn Se Zn Se Zn Se Zn Se Zn Se Zn Se Zn Se Zn Se Zn Se Zn Se Zn Se Zn Se Zn Se Zn Se Zn Se Zn Se Zn Se Zn Se Zn Se Tm Au Tm Au Tm Au Tm Au Tm Au Tm Au Tm Au Tm Au Tm Au Tm Au Tm Au Tm Au Tm Au Tm Au Tm Au Tm Au Tm Au Tm Au Tm Au Tm Au", "substrate_atoms": 60, "positions_from_the_learned_potential_A": [[-2.0, 8.88, 7.47], [-3.99, 4.36, 6.84], [-3.99, 5.63, 8.91], [-2.0, 7.05, 9.01], [-1.99, 8.48, 11.01], [-3.99, 9.9, 10.96], [-3.99, 5.64, 12.98], [-2.0, 7.06, 12.98], [-2.0, 8.47, 14.97], [-3.99, 9.88, 14.97], [-3.99, 5.64, 16.97], [-2.0, 7.06, 16.97], [-2.0, 8.47, 18.96], [-3.99, 9.88, 18.96], [-4.02, 5.64, 20.93], [-2.0, 7.0, 20.9], [-1.99, 8.49, 22.76], [-4.03, 9.82, 23.03], [-4.55, 5.31, 25.18], [-1.84, 7.02, 24.85], [1.99, 3.24, 7.47], [-3.99, 10.0, 6.84], [-3.99, 11.28, 8.91], [-5.99, 7.05, 9.01], [2.0, 2.83, 11.01], [0.0, 4.25, 10.96], [0.0, 0.0, 12.98], [-5.99, 7.06, 12.98], [2.0, 2.82, 14.97], [0.0, 4.23, 14.97], [0.0, 0.0, 16.97], [-5.99, 7.06, 16.97], [2.0, 2.82, 18.96], [0.0, 4.23, 18.96], [3.98, 5.63, 20.96], [-6.01, 7.02, 20.92], [1.93, 2.8, 22.85], [0.04, 4.32, 22.98], [-3.6, 8.83, 25.31], [-6.32, 7.01, 24.84], [-2.0, 3.24, 7.47], [-0.0, 4.36, 6.84], [0.0, 5.63, 8.91], [2.0, 7.05, 9.01], [-1.99, 2.83, 11.01], [-3.99, 4.25, 10.96], [0.0, 5.64, 12.98], [-2.0, 1.41, 12.98], [-2.0, 2.82, 14.97], [-3.99, 4.23, 14.97], [0.0, 5.64, 16.97], [2.0, 7.06, 16.97], [-2.0, 2.82, 18.96], [-3.99, 4.23, 18.96], [0.05, 5.67, 20.93], [-1.97, 1.45, 21.01], [-1.97, 2.94, 22.94], [-4.03, 4.28, 22.96], [0.52, 5.28, 25.19], [-2.05, 1.76, 25.05], [3.78, 5.6, 37.96], [-5.21, 5.6, 37.6], [-2.21, 9.83, 35.19], [0.79, 1.37, 35.45], [3.78, 5.6, 32.62], [-5.2, 5.6, 32.62], [-2.23, 9.87, 30.15], [0.79, 1.32, 29.47], [3.67, 5.82, 26.7], [-5.22, 5.41, 27.72], [-0.22, 8.43, 37.96], [-1.21, 2.78, 37.6], [1.78, 7.01, 35.19], [-3.2, 4.19, 35.45], [-0.21, 8.42, 32.62], [-1.21, 2.78, 32.62], [1.83, 6.99, 30.01], [-3.27, 4.1, 29.75], [-0.1, 8.31, 26.87], [-1.14, 2.94, 27.75], [1.78, 2.78, 37.96], [-3.21, 8.43, 37.6], [-4.2, 7.01, 35.19], [2.78, 4.19, 35.45], [1.78, 2.78, 32.62], [-3.2, 8.42, 32.62], [-4.19, 7.0, 30.06], [2.75, 4.19, 29.83], [1.93, 2.83, 27.21], [-3.17, 8.64, 27.8], [-2.21, 5.6, 37.96], [0.78, 5.6, 37.6], [-0.21, 4.19, 35.19], [-1.21, 7.01, 35.45], [-2.21, 5.6, 32.62], [0.79, 5.6, 32.62], [-0.24, 4.2, 30.13], [-1.13, 7.13, 29.6], [-2.28, 5.67, 27.27], [0.74, 5.47, 27.75]], "relaxed_positions_A": [[-2.0, 8.88, 7.47], [-3.99, 4.36, 6.84], [-3.99, 5.63, 8.91], [-2.0, 7.05, 9.01], [-1.99, 8.48, 11.01], [-3.99, 9.9, 10.96], [-3.99, 5.64, 12.98], [-2.0, 7.06, 12.98], [-2.0, 8.47, 14.97], [-3.99, 9.88, 14.97], [-3.99, 5.64, 16.97], [-2.0, 7.06, 16.97], [-2.0, 8.47, 18.96], [-3.99, 9.88, 18.96], [-4.01, 5.63, 20.96], [-1.99, 7.01, 20.9], [-1.97, 8.48, 22.79], [-4.03, 9.8, 22.99], [-4.51, 5.35, 25.19], [-1.84, 7.02, 24.88], [1.99, 3.24, 7.47], [-3.99, 10.0, 6.84], [-3.99, 11.28, 8.91], [-5.99, 7.05, 9.01], [2.0, 2.83, 11.01], [0.0, 4.25, 10.96], [0.0, 0.0, 12.98], [-5.99, 7.06, 12.98], [2.0, 2.82, 14.97], [0.0, 4.23, 14.97], [0.0, 0.0, 16.97], [-5.99, 7.06, 16.97], [2.0, 2.82, 18.96], [0.0, 4.23, 18.96], [3.96, 5.62, 20.98], [-6.02, 7.01, 20.91], [1.93, 2.79, 22.86], [0.02, 4.28, 22.97], [-3.69, 8.83, 25.3], [-6.3, 7.04, 24.87], [-2.0, 3.24, 7.47], [-0.0, 4.36, 6.84], [0.0, 5.63, 8.91], [2.0, 7.05, 9.01], [-1.99, 2.83, 11.01], [-3.99, 4.25, 10.96], [0.0, 5.64, 12.98], [-2.0, 1.41, 12.98], [-2.0, 2.82, 14.97], [-3.99, 4.23, 14.97], [0.0, 5.64, 16.97], [2.0, 7.06, 16.97], [-2.0, 2.82, 18.96], [-3.99, 4.23, 18.96], [0.04, 5.66, 20.96], [-1.98, 1.45, 21.01], [-1.99, 2.88, 23.03], [-4.02, 4.28, 22.98], [0.33, 5.3, 25.17], [-2.07, 1.7, 25.16], [3.8, 5.67, 37.68], [-5.18, 5.67, 37.32], [-2.18, 9.9, 34.91], [0.81, 1.43, 35.17], [3.81, 5.66, 32.34], [-5.17, 5.66, 32.34], [-2.19, 9.91, 30.02], [0.78, 1.33, 29.4], [3.75, 5.8, 26.8], [-5.17, 5.43, 27.69], [-0.19, 8.49, 37.68], [-1.19, 2.84, 37.32], [1.81, 7.07, 34.91], [-3.18, 4.25, 35.17], [-0.18, 8.49, 32.34], [-1.18, 2.84, 32.34], [1.86, 7.07, 29.85], [-3.24, 4.14, 29.76], [-0.12, 8.4, 26.94], [-1.15, 3.04, 27.61], [1.81, 2.84, 37.68], [-3.18, 8.49, 37.32], [-4.18, 7.07, 34.91], [2.81, 4.25, 35.17], [1.81, 2.84, 32.34], [-3.18, 8.49, 32.34], [-4.17, 7.06, 29.92], [2.77, 4.28, 29.86], [1.96, 2.81, 27.24], [-3.18, 8.7, 27.76], [-2.19, 5.67, 37.68], [0.81, 5.67, 37.32], [-0.19, 4.25, 34.91], [-1.18, 7.08, 35.17], [-2.18, 5.66, 32.34], [0.81, 5.66, 32.34], [-0.21, 4.26, 29.94], [-1.07, 7.17, 29.5], [-2.3, 5.74, 27.3], [0.84, 5.45, 27.64]], "largest_force_eV_per_A": 0.037}, "notes_on_the_results": {"warnings": ["The joined cell has rearranged, moving an atom of Zn in ZnSe by 2.5 Å, and another search could end elsewhere.", "In the joined cell, through much of the slab of TmAu, some distances between neighbours have changed by about 0.3 Å beyond any strain, so it may no longer have the structure that is named."]}, "run_times": ["structure search with the learned potential PET-MAD and D3 (100 atoms): 224 s on 16 vCPUs (AMD EPYC).", "r²SCAN+rVV10 potentials and edges of a bulk crystal in our DFT code (2 atoms): 5 s on 16 vCPUs (Intel Xeon).", "HSE06 band edges of a bulk crystal in our DFT code (2 atoms): 6 s on 16 vCPUs (AMD EPYC).", "r²SCAN+rVV10 relaxation of a slab in our DFT code, 3 runs (40 to 100 atoms): 19 to 439 s each on 16 vCPUs (AMD EPYC, Intel Xeon).", "r²SCAN+rVV10 single point of a slab in our DFT code, 3 runs (40 to 100 atoms): 55 to 327 s each on 16 vCPUs (AMD EPYC, Intel Xeon)."]}